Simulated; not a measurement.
{"reaction": "Si(CH3)2(N(CH3)2)2 + cyclo[NHSiH2NHSiH2] → Si(CH3)2(N(CH3)2)(cyclo[NSiH2NHSiH2]) + HN(CH3)2", "site": "cyclo[NHSiH2NHSiH2] stands for a silazane ring of two Si. The surface is silicon nitride.", "what": "Exchange. It breaks Si–N and H–N, and makes Si–N and H–N.", "about": "In area-selective deposition, unwanted growth often starts at a few sites or flaws of the surface that should stay bare. This is one first reaction at such a site, of a precursor, a fragment of one, an inhibitor, a co-reactant or a by-product. The second reactant is a small molecule that stands for one site of a surface, and its other groups only cap the bonds that would go on into the solid. It's free in the gas, so it lacks the solid's stiffness, crowding and neighbouring sites, and a cap that bends round and binds can set a value or a trend. Each molecule is taken as a monomer, though some dimerise, as many of Al's do. The entropies and rates are those of two free molecules, so they don't give a chance of sticking to a surface. The reaction was listed by rule, so the same pair may react faster in another way, and its molecules may never have been made. A complex may be held by a cap, and needn't be the lowest. Formulas show which atoms were joined at the start, and no multiple bonds.", "method": {"program": "PySCF 2.15.1, in Gaussian basis sets with density fitting. Elements beyond Kr have scalar-relativistic core potentials, and lighter ones no relativity.", "search": "The learned potential OrbMol-v2 searched each molecule's shapes, conformers and spins. It sought the path from random guesses with the bonds half made, and by drawing the free molecules together, and followed each saddle down on both sides. Isomers of one complex are taken to interconvert freely.", "structures": "The lowest few forms of each molecule and the lowest path's saddles were relaxed in ωB97X-D3(BJ), in def2-TZVP with def2-SVP on C and H. So were that path's intermediates, and the reactants' complex and the deepest one where the potential binds them by over 34 kJ/mol, in one whole spin. That functional also gave the harmonic vibrations (by finite differences), the dipoles, the Mayer bond orders and the Hirshfeld charges, whose free atoms are spherical, spin-restricted Hartree–Fock ones.", "energies": "Single points on those structures in def2-TZVPD, with no counterpoise correction. ωB97M-V is the main method, and each molecule has the spin that is lowest in it. Open shells are unrestricted, and so is a singlet saddle, pair's complex or molecule with a partly filled d shell, where ωB97X-D3(BJ) finds that lower. Those states were tested for stability only in that functional, from which the others start. The d⁰ molecules of Cr, Ru and Os were tested too, unless a doubt says otherwise, but are taken as open shells only where all four functionals prefer that by 8 kJ/mol or more, since exact exchange favours it. Other singlet molecules are restricted and untested. r²SCAN has no exact exchange, and usually puts barriers too low. Spin–orbit coupling is left out, but for the levels of free O, OH and halogen atoms, which are from separate first-order PBE0 runs in our DFT code.", "thermal_terms": "Ideal gases at 1 bar, of rigid rotors with unscaled harmonic vibrations, each in one conformer. The entropy of modes under about 100 cm⁻¹ is damped by Grimme's formula. All the methods share these terms.", "rates": "Transition-state theory from the free reactants over each saddle, with Eckart's tunnelling. That is in series with their meeting, as hard spheres 5 Å across, and with the products' parting, by detailed balance with such a meeting (or for a single product, with its falling apart at kT/h). They're forward rates, in the limit of high pressure, with any complex in a steady state. An error of 10 kJ/mol changes one eightfold at 300 °C. The shared entropies' error can be tenfold too, and isn't in the spread."}, "known_errors": ["Against measurements on small molecules, ωB97M-V missed three of our five marks. Its reaction enthalpies are off by 7 kJ/mol on average (8%) in 27 cases with no transition metal, which passed, and by 20 (24%) in 14 with one, which missed. Its 16 rates of abstraction are off threefold on average, which passed. Its 12 other rates are off twentyfold, and their changes between like cases by 106%, which missed. The worst are its only two of transition metals: Ti(NMe2)4 with NH3 is ten million times too slow, for no known reason, and Fe(CO)4 with H2, which changes spin, 20,000 times too fast. Its 20 activation energies are off by 7 kJ/mol (42%), which missed. In that order CCSD(T), which lacks that Ti case, is off by 6%, 16%, elevenfold, eightfold and 21%. Four more cases have no calculated rate. Nearly all the rates are of silanes and germanes, and none is of Mo, W, Ru, Rh or Ir, nor of an exchange between centres, a silylation, an addition to an oxo or a transfer of O.", "In 47 random cases with a rate, most of them small, a separate search from other random starts gave one over ten times higher in 1 (2%), by 300,000 times, and over ten times lower in 2.", "DFT refines only the potential's lowest saddle for a stage, unless that fails. ", "No site's model was checked against a measurement on a surface. So a small difference between two sites may be chance."], "molecules": {"Si(CH3)2(N(CH3)2)2": {"spin": "singlet", "reacting_bonds": ["Si–N 1.73 Å, order 1.09"], "charges_e": ["Si +0.43"], "dipole_D": 0.1, "symmetry_number": 2}, "cyclo[NHSiH2NHSiH2]": {"spin": "singlet", "reacting_bonds": ["H–N 1.00 Å, order 0.96"], "dipole_D": 0.0, "symmetry_number": 4}, "Si(CH3)2(N(CH3)2)(cyclo[NSiH2NHSiH2])": {"spin": "singlet", "reacting_bonds": ["Si–N 1.72 Å, order 1.06"], "charges_e": ["Si +0.45"], "dipole_D": 0.26, "symmetry_number": 1}, "HN(CH3)2": {"spin": "singlet", "reacting_bonds": ["H–N 1.01 Å, order 0.98"], "dipole_D": 1.07, "symmetry_number": 1}}, "reaction_enthalpy_at_298_K_kJ_mol": {"ωB97M-V": -26.4, "PW6B95-D3(BJ)": -28.8, "PBE0-D3(BJ)": -29.1, "r²SCAN-D4": -28.2, "range": "2.7 kJ/mol, 10% of their mean size", "signs": "agree"}, "of_which_zero_point_kJ_mol": 3.3, "reaction_entropy_at_298_K_J_mol_K": 7.9, "ωB97M-V_reaction_free_energy_at_1_bar_kJ_mol": {"100 °C": -29.2, "200 °C": -29.6, "300 °C": -29.8, "400 °C": -30.0}, "paths": [{"whole_spin": "singlet", "tries": 176, "path": "The lowest found. A lower one may exist.", "stages": [{"saddle_between": "the reactants' complex and the products' complex, by descents on the potential, whose saddle is like this one", "imaginary_mode_cm-1": "140i", "enthalpy_over_the_free_reactants_at_298_K_kJ_mol": {"ωB97M-V": 110.3, "PW6B95-D3(BJ)": 109.6, "PBE0-D3(BJ)": 103.9, "r²SCAN-D4": 106.4, "range": "6.4 kJ/mol, 6% of their mean size", "signs": "agree"}, "of_which_zero_point_kJ_mol": 9.6, "entropy_at_298_K_J_mol_K": -197.4, "parting": ["Si–N 1.91 Å, order 0.71", "H–N 1.64 Å, order 0.19"], "forming": ["Si–N 2.44 Å, order 0.33", "H–N 1.07 Å, order 0.78"], "charge_on_the_first_reactants_atoms_e": 0.37, "structure_Å": "C 0.00 0.00 0.00; H 0.66 0.58 0.66; H -0.56 0.69 -0.64; H 0.61 -0.66 -0.63; N -0.93 -0.80 0.80; C -0.24 -1.72 1.72; H 0.50 -1.16 2.32; H -0.97 -2.18 2.39; H 0.28 -2.50 1.15; Si -2.33 -1.64 -0.21; C -3.30 -2.93 0.72; H -3.34 -3.89 0.17; H -2.92 -3.13 1.73; H -4.32 -2.55 0.84; C -3.21 -0.44 -1.33; H -2.81 0.58 -1.27; H -3.20 -0.76 -2.38; H -4.25 -0.38 -0.99; N -1.32 -2.58 -1.30; C -0.77 -2.09 -2.54; H -1.08 -2.72 -3.40; H 0.34 -2.08 -2.54; H -1.10 -1.06 -2.75; C -0.81 -3.90 -0.98; H -1.09 -4.64 -1.76; H 0.30 -3.91 -0.92; H -1.19 -4.26 -0.02; N -3.27 -0.19 1.51; H -1.64 -0.21 1.35; Si -3.85 -0.42 3.11; H -2.79 -0.74 4.13; H -4.89 -1.47 3.32; N -4.45 1.22 3.16; H -5.12 1.69 3.74; Si -3.97 1.38 1.50; H -3.02 2.51 1.21; H -5.11 1.61 0.55"}], "lowest_complexes_found": [{"what": "the products' complex", "enthalpy_over_the_free_reactants_at_298_K_kJ_mol": {"ωB97M-V": -67.2, "PW6B95-D3(BJ)": -65.2, "PBE0-D3(BJ)": -72.9, "r²SCAN-D4": -69.5, "range": "7.7 kJ/mol, 11% of their mean size", "signs": "agree"}, "entropy_at_298_K_J_mol_K": -190.4, "parting": ["Si–N 3.29 Å, order 0.00", "H–N 2.63 Å, order 0.00"], "forming": ["Si–N 1.71 Å, order 1.14", "H–N 1.03 Å, order 0.91"], "other_bonds_between_the_two": ["N–Si 2.17 Å, order 0.41"], "charge_on_the_first_reactants_atoms_e": 0.29}, {"what": "the reactants' complex", "enthalpy_over_the_free_reactants_at_298_K_kJ_mol": {"ωB97M-V": -26.2, "PW6B95-D3(BJ)": -26.6, "PBE0-D3(BJ)": -23.2, "r²SCAN-D4": -22.8, "range": "3.8 kJ/mol, 15% of their mean size", "signs": "agree"}, "entropy_at_298_K_J_mol_K": -185.1, "parting": ["Si–N 1.73 Å, order 1.06", "H–N 1.00 Å, order 0.93"], "forming": ["Si–N 3.32 Å, order 0.04", "H–N 2.35 Å, order 0.00"], "other_bonds_between_the_two": ["N–Si 2.49 Å, order 0.20"], "charge_on_the_first_reactants_atoms_e": 0.18}]}], "rates": {"°C": [100, 200, 300, 400], "log10_rate_constant_cm3_per_molecule_and_s": {"ωB97M-V": [-32.2, -28.8, -26.6, -25.0], "PW6B95-D3(BJ)": [-32.1, -28.7, -26.5, -24.9], "PBE0-D3(BJ)": [-31.3, -28.1, -26.0, -24.5], "r²SCAN-D4": [-31.7, -28.4, -26.2, -24.7], "range": [0.9, 0.7, 0.6, 0.5]}, "ωB97M-V_log10_chance_per_collision": [-22.7, -19.3, -17.1, -15.6], "ωB97M-V_limited_at_300_°C_by": "a saddle", "ωB97M-V_tunnelling_factor_at_the_highest_saddle": [1.0, 1.0, 1.0, 1.0]}, "doubts": ["Some of these results are doubtful; see the notes after them."], "notes_on_the_results": {"doubts": ["cyclo[NHSiH2NHSiH2] has an imaginary mode, of 164i cm⁻¹, which is counted as real. A lower structure may lie near."]}, "run_times": ["search over shapes, conformers and spins, with the learned potential OrbMol-v2, 2 runs (27 atoms): 131 to 203 s each on 16 vCPUs (AMD EPYC).", "ωB97X-D3(BJ) relaxations and vibrations, and single points in four functionals, in PySCF, 2 runs (10 to 27 atoms): 187 to 2,065 s each on 8 vCPUs (AMD EPYC).", "search over shapes, conformers and spins, with the learned potential OrbMol-v2, 2 runs (10 atoms): 25 to 28 s each on 4 vCPUs (AMD EPYC).", "ωB97X-D3(BJ) relaxations and vibrations, and single points in four functionals, in PySCF (27 atoms): 3,369 s on 16 vCPUs (AMD EPYC).", "ωB97X-D3(BJ) relaxations and vibrations, and single points in four functionals, in PySCF (10 atoms): 95 s on 4 vCPUs (AMD EPYC).", "search for a reaction's path, with the learned potential OrbMol-v2, 2 runs (37 atoms): 2,807 to 3,261 s each on 16 vCPUs (AMD EPYC).", "ωB97X-D3(BJ) saddle search and vibrations, and single points in four functionals, in PySCF (37 atoms): 3,857 s on 32 vCPUs (AMD EPYC).", "ωB97X-D3(BJ) relaxation of a complex, its vibrations, and single points in four functionals, in PySCF, 2 runs (37 atoms): 4,825 to 5,517 s each on 32 vCPUs (AMD EPYC)."]}